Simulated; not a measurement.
{"formula": "Bi7Ru3O18", "space_group": "Cm", "property": "magnetic ground state among collinear orders", "method": {"name": "r²SCAN", "program": "dft", "known_error": "On insulators without a U in our tests, it told rightly whether a magnet has a net moment or is an antiferromagnet in 124 of 135, missed measured ordered moments by 0.4 μB on average, and gave an order to 9 of 22 that really have none. Its competing phases and elements may have used any of our builds. Put on one zero, their energies agreed within 0.13 meV per atom in nine of ten, but about one magnetic run in fifty ended in another state."}, "notes": ["The moments are spins alone, and a site's is that within a sphere whose radius is about 0.4 of its atom's shortest bond. That holds only a third to three quarters of a 4d or 5d ion's spin.", "A label such as Ru1 counts that element's sites, in the structure's order.", "The values with spin–orbit coupling rest on a further run, with no atom moved and the spins started along c. All the others leave it out.", "The magnetic orders were compared without spin–orbit coupling, which is strong on Ru, and can change which is lowest."], "caution": "Some of these results are doubtful; see the notes after them.", "values": {"magnetic_order": "antiferromagnetic", "kind_of_order_is_decided_in_this_method": true, "net_moment_μB_per_formula_unit": 0.0, "site_moments_μB": {"Ru1": [1.3, -1.3], "Ru2": [1.24, -1.24], "Ru3": [1.22, -1.22], "O15": [0.06, -0.06], "O16": [0.04, -0.04], "O17": [0.18, -0.18], "O18": [0.12, -0.12], "O19": [0.04, -0.04], "O21": [0.13, -0.13], "O22": [0.1, -0.1], "O23": [0.22, -0.22], "O25": [0.06, -0.06]}, "with_spin_orbit": {"sizes_of_spin_moments_μB": {"Ru": 1.23, "O": {"from": 0.0, "to": 0.22}}}, "without_it_on_the_same_k_points": {"sizes_of_spin_moments_μB": {"Ru": 1.25, "O": {"from": 0.0, "to": 0.22}}}, "list_of_orders": [{"order": "the ground state's order (spins opposed in all of the Ru3–Ru3 pairs at 3.67 Å, all of the Ru2–Ru3 pairs at 3.70 Å, all of the Ru1–Ru1 pairs at 3.73 Å, all of the Ru2–Ru2 pairs at 3.73 Å, all of the Ru1–Ru3 pairs at 6.40 Å, none of the Ru1–Ru1 pairs at 6.54 Å and all of the Ru1–Ru2 pairs at 6.62 Å)", "energy_meV_per_magnetic_atom": -246}, {"order": "spins opposed in all of the Ru3–Ru3 pairs at 3.67 Å, all of the Ru2–Ru3 pairs at 3.70 Å, all of the Ru1–Ru1 pairs at 3.73 Å, all of the Ru2–Ru2 pairs at 3.73 Å, all of the Ru1–Ru3 pairs at 6.40 Å, none of the Ru1–Ru1 pairs at 6.54 Å and none of the Ru1–Ru2 pairs at 6.62 Å", "energy_meV_per_magnetic_atom": -245}, {"order": "spins opposed in all of the Ru3–Ru3 pairs at 3.67 Å, all of the Ru2–Ru3 pairs at 3.70 Å, all of the Ru1–Ru1 pairs at 3.73 Å, all of the Ru2–Ru2 pairs at 3.73 Å, none of the Ru1–Ru3 pairs at 6.40 Å, all of the Ru1–Ru1 pairs at 6.54 Å and all of the Ru1–Ru2 pairs at 6.62 Å", "energy_meV_per_magnetic_atom": -243}, {"order": "parallel spins", "energy_meV_per_magnetic_atom": 0}]}, "structure": {"cell": {"a": 31.946, "b": 7.48, "c": 6.544, "beta": 95.2}, "sites": [["Bi", "2a", 0, 0, 0], ["Bi", "2a", 0.0891, 0, 0.6697], ["Bi", "2a", 0.1921, 0, 0.381], ["Bi", "2a", 0.2932, 0, 0.0451], ["Bi", "2a", 0.391, 0, 0.3603], ["Bi", "2a", 0.4784, 0, 0.9905], ["Bi", "2a", 0.5875, 0, 0.7567], ["Bi", "2a", 0.6753, 0, 0.3707], ["Bi", "2a", 0.7875, 0, 0.1315], ["Bi", "2a", 0.8959, 0, 0.264], ["Bi", "4b", 0.1996, 0.2497, 0.8543], ["Bi", "4b", 0.4925, 0.2448, 0.4945], ["Ru", "4b", 0.0842, 0.2508, 0.22], ["Ru", "4b", 0.2844, 0.2494, 0.582], ["Ru", "4b", 0.396, 0.2548, 0.7905], ["O", "2a", 0.0214, 0, 0.6609], ["O", "2a", 0.0702, 0, 0.281], ["O", "2a", 0.1721, 0, 0.6875], ["O", "2a", 0.2274, 0, 0.0305], ["O", "2a", 0.2684, 0, 0.6261], ["O", "2a", 0.4114, 0, 0.7271], ["O", "2a", 0.4557, 0, 0.3364], ["O", "2a", 0.5147, 0, 0.7128], ["O", "2a", 0.5965, 0, 0.1821], ["O", "2a", 0.6571, 0, 0.6886], ["O", "2a", 0.7229, 0, 0.1174], ["O", "2a", 0.7927, 0, 0.5278], ["O", "2a", 0.8859, 0, 0.8356], ["O", "2a", 0.961, 0, 0.267], ["O", "4b", 0.0222, 0.2892, 0.1695], ["O", "4b", 0.0729, 0.2876, 0.5144], ["O", "4b", 0.0875, 0.2085, 0.9364], ["O", "4b", 0.1438, 0.2122, 0.2936], ["O", "4b", 0.2215, 0.2857, 0.536], ["O", "4b", 0.2707, 0.2859, 0.8743], ["O", "4b", 0.2906, 0.211, 0.295], ["O", "4b", 0.3397, 0.2063, 0.6845], ["O", "4b", 0.3898, 0.2065, 0.0686], ["O", "4b", 0.409, 0.2863, 0.494], ["O", "4b", 0.4566, 0.2888, 0.8476]], "relaxed_in": "r²SCAN", "starting_structure": "a guess, made by putting other elements into another crystal's structure, and relaxing or resizing it with learned potentials"}, "ground_state": {"method": "r²SCAN", "program": "dft", "energy_above_hull_meV_per_atom": 0}, "notes_on_the_results": {"notes": ["By their coarse meshes of k-points, the list's energies can be several meV off.", "Spins are opposed in all of the Ru3–Ru3 pairs at 3.67 Å and in all of the Ru2–Ru3 pairs at 3.70 Å. The pairs that O bridges at over 140° are Ru–O–Ru at 3.67 to 3.81 Å (141 to 159°), all opposed.", "This is the lowest state found from 47 collinear starts. The list's distances and energies, per Ru, are from rougher runs with fewer k-points, on one structure close to the final one. With the two compared states relaxed and with the full k-points, this state lies 217 meV per Ru below parallel spins. The list leaves out further states, from −242 up. In the list, the state at 0 is a metal.", "The ground state's band edges weren't searched for again with spin–orbit coupling, so its gap with that may be too wide.", "Without a U, the gap in r²SCAN of a compound with moments on an open d shell can be several times too narrow."]}}